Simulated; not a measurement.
{"formula": "ZrNbSe4", "space_group": "C2/m", "property": "orbital make-up of the electronic states", "method": {"name": "r²SCAN+rVV10, with Löwdin's projections of the states", "program": "our DFT code", "known_error": "In our tests on 61 crystals, our DFT code and VASP agreed within 0.05 eV on a centre and 1 point on a share nine times in ten, but another choice of orbitals often changes a share by 10 to 60% of itself, and typically moves a centre by 0.1 eV, or by 0.3 for an early metal's d and 0.7 for a metal's p."}, "notes": ["Our DFT code projects the states on free atoms' orbitals, made orthogonal by Löwdin's method, and our own script averages over energy, so counts and shares are approximate.", "A shell's centre is the mean energy of the middle 80% of its filled states, over all its element's atoms, and its marks are the means around their 10% and 90% points. Its count includes its share of the bonds, so a formally empty shell has one too.", "Energies are from the Fermi level, and states are counted down to −17 eV. A shell may have gaps between its marks, so its centre is a mean and needn't be a level. Weight in a distant band can pull a mark far out, and the centre too.", "Densities of states are of both spins, and are converged to about 5%, except beside narrow peaks and in dips. Those at the Fermi level are averaged over about 0.1 eV, so beside a steep edge they take in its tail.", "The rest of the states lies in shells that aren't named, such as most elements' outer s, or in no orbital, as between the atoms. Most metals' empty p shells aren't projected on, so their neighbours' counts and shares take in part of that weight.", "These states are calculated without spin–orbit coupling, which would split Se 4p."], "structure": {"cell": {"a": 13.903, "b": 3.621, "c": 6.307, "beta": 116.6}, "sites": [["Zr", "2a", 0, 0, 0], ["Nb", "2d", 0, 0.5, 0.5], ["Se", "4i", 0.1292, 0, 0.7879], ["Se", "4i", 0.3694, 0, 0.6955]], "relaxed_in": "r²SCAN+rVV10", "starting_structure": "a guess, made by putting other elements into a structure that a learned potential had relaxed, and scaling its cell"}, "values": {"filled_shells": {"Zr 4d": {"electrons_per_atom": 2.8, "centre_eV": null, "lower_mark_eV": null, "upper_mark_eV": -1.3}, "Nb 4d": {"electrons_per_atom": 4.0, "centre_eV": null, "lower_mark_eV": null, "upper_mark_eV": -0.6}, "Se 4p": {"electrons_per_atom": 4.4, "centre_eV": -3.28, "lower_mark_eV": -5.0, "upper_mark_eV": -1.6}}, "states_at_the_fermi_level_per_eV_per_atom": 0.4, "mean_states_per_eV_per_atom_in_ranges_from_the_fermi_level": {"−1.5 to 0 eV": 0.26, "−0.3 to 0 eV": 0.38, "0 to 0.3 eV": 0.52, "0 to 1.5 eV": 0.61}, "shares_at_the_fermi_level_percent": {"Nb 4d": 51, "Se 4p": 26, "Zr 4d": 18, "the rest": 5}, "states_at_the_fermi_level_per_eV_per_atom_of_its_element": {"Zr 4d": 0.44, "Nb 4d": 1.23, "Se 4p": 0.16}}, "ground_state": {"method": "r²SCAN+rVV10", "program": "our DFT code", "energy_above_hull_meV_per_atom": 60, "magnetic_order": "none"}, "notes_on_the_results": {"notes": ["Part of Zr 4d lies far down, among the s bands, which pull its lower mark down to −9.6 eV, and can pull its centre too, which comes out at −3.55 eV, so neither is given as a value.", "Part of Nb 4d lies far down, among the s bands, which pull its lower mark down to −8.4 eV, and can pull its centre too, which comes out at −3.43 eV, so neither is given as a value.", "Within 1.5 eV of the Fermi level the density of states, per eV and atom and averaged over about 0.1 eV, is highest (0.80) at +0.55 eV. Within 1.5 eV of the Fermi level it is lowest (0.10) at −0.60 eV."]}, "run_times": {"this_property": ["Our DFT code, r²SCAN+rVV10 single point with density of states (6 atoms, 700 k-points, 4,332-point k-mesh for the density of states): 47 s on 16 vCPUs (AMD EPYC)."]}}